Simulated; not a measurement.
{"material": "Pnma SrTa₂O₆(001) on Pnma Sb₂S₃(100)", "family": "junctions of semiconductors and insulators", "design": {"substrate": "Sb2S3", "film": "SrTa2O6", "fit": 1}, "method": "One abrupt interface between two stoichiometric slabs in vacuum, at 0 K, with the film strained to the substrate. Indices are on the axes of each space group's standard setting. Each crystal was relaxed beforehand in r²SCAN+rVV10 in VASP. The learned potential PET-MAD ranked its faces and endings, and with D3 chose the arrangement, and but for magnetic metals and some other magnets set the film's thinning and inner displacements and each slab's far face, which DFT holds as they are. r²SCAN+rVV10 in our DFT code (PAW, 480 eV, dipole correction) relaxed up to 6 Å on each side of the interface, and the same atoms of each slab alone, for up to three pairs of endings. The values are those of the pair with the highest work of separation less the cost of its two cuts, which is the potential's less what the bare slabs gain in DFT. Band edges are those of the unstrained bulk crystals in HSE06, plus any spin–orbit shift from r²SCAN in VASP, lined up by the atoms' potentials in each slab's middle, and followed to the interface along any field there.", "check_against_measurements": {"summary": "The valence offsets were compared with published measurements on 103 pairs, whatever face was measured, and the conduction offsets on 40, many of them derived from measured gaps. They were 0.91 and 0.93 eV off (root mean square). Half of the valence offsets were within 0.38 eV, but 19 missed by over 1 eV, and the worst by 3.9 eV. Sorted afterwards, those with a face that is said to be made neutral by a partly filled plane, or with a warning of a field, did no better than predicting no change, and those with a gap of over 6 eV were about 1.2 eV off. The work and the dipole are unchecked. About a fifth of the library was added after this comparison: most of its magnets, ordered alloys and semimetals, every crystal of over 24 atoms, and those with Pr, Nd or a noble gas.", "properties": {"valence offset": {"bar": "missed, with a mean error in a change of 0.92 eV, against a bar of 0.35 and 1.76 for predicting no change", "least_change_taken_as_resolved": "0.95 eV"}, "conduction offset": {"bar": "missed, with a mean error in a change of 0.70 eV, against a bar of 0.35 and 1.42 for predicting no change", "least_change_taken_as_resolved": "0.95 eV"}}}, "warnings": ["Only those faces of SrTa₂O₆ that have small cells were tried, so it may have one of lower energy.", "Nothing tests how far the two crystals would react in time, or whether this interface could be grown. Other faces, endings or oxygen contents can give very different values."], "substrate": {"formula": "Sb2S3", "space_group": "Pnma", "lattice_lengths_A": [11.443, 3.839, 11.22], "face": "(100)", "cells_in_the_ending": 1, "outer_planes_before_relaxing": "S, SbS at 0.8 Å, SbS at 1.9 Å, SbS at 2.8 Å", "on_the_relaxed_bare_face": "each element's outermost atom lies at a depth of 0.0 Å for S and 0.7 Å for Sb", "hse06_gap_eV": 1.78, "r2scan_rvv10_gap_without_spin_orbit_coupling_eV": 1.47, "spin_orbit_coupling_included": true, "bare_ionisation_energy_eV": 5.78, "bare_electron_affinity_eV": 4.0}, "film": {"formula": "SrTa2O6", "space_group": "Pnma", "lattice_lengths_A": [11.004, 7.622, 5.608], "face": "(001)", "cells_in_the_ending": 1, "outer_planes_before_relaxing": "O₂, O₃ at 0.4 Å, SrTa₂O at 1.0 Å, SrTa₂O at 1.4 Å", "on_the_relaxed_bare_face": "each element's outermost atom lies at a depth of 0.0 Å for O, 1.0 Å for Ta and 1.2 Å for Sr", "note": "The lattice lengths are the unstrained crystal's, and the bare levels the strained film's.", "hse06_gap_eV": 4.8, "r2scan_rvv10_gap_without_spin_orbit_coupling_eV": 3.81, "spin_orbit_coupling_included": true, "bare_ionisation_energy_eV": 7.7, "bare_electron_affinity_eV": 2.9}, "fit": "1 cell of SrTa₂O₆(001) on 2 of Sb₂S₃(100), with [010] along [010], in 86.1 Å² and 206 atoms; the film is strained by +2.0% and +0.7% in the plane and −1.2% along its normal", "values": {"valence_offset_eV": -2.05, "conduction_offset_eV": 0.97, "work_of_separation_J_per_m2": 0.65, "shortest_distance_across_A": 2.32, "interface_dipole_eV": -0.14, "alignment": "straddling (type I), with the lower conduction edge in Sb₂S₃ and the higher valence edge in Sb₂S₃"}, "standard_errors": {}, "definitions": {"valence_offset_eV": "The film's valence edge less the substrate's.", "conduction_offset_eV": "The film's conduction edge less the substrate's.", "work_of_separation_J_per_m2": "The energy to part the interface into two relaxed slabs, with the film still strained.", "shortest_distance_across_A": "The shortest distance between an atom of the substrate and one of the film.", "interface_dipole_eV": "How far joining raises the film's levels against the substrate's, from where a common vacuum level puts them."}, "search": ["the learned potential PET-MAD, with D3's dispersion, relaxed 32 placings, and has a work of separation of 0.69 J/m² for this one", "Sb₂S₃ ends, before relaxing and in one cell of its face, in S, SbS at 0.8 Å, SbS at 1.9 Å, SbS at 2.8 Å", "SrTa₂O₆ ends, before relaxing and in one cell of its face, in O₂, O₃ at 0.4 Å, SrTa₂O at 1.0 Å, SrTa₂O at 1.4 Å"], "other_endings": [], "bonding": "shortest distance across 2.32 Å (O–Sb, the film's atom first); contacts within 1.17 times their covalent radii and 0.7 Å of both atoms' shortest: O–Sb 1.2 per nm² at 2.32 Å, Ta–S 2.3 per nm² at 2.76 Å, Sr–S 2.3 per nm² at 3.16–3.43 Å", "structure": {"cell_A": [[7.678, 0.0, 0.0], [0.0, 11.22, 0.0], [0.0, 0.0, 56.0]], "symbols": "S Sb S S Sb Sb S S Sb S S Sb S S Sb Sb S S Sb S S Sb S S Sb Sb S S Sb S S Sb S S Sb Sb S S Sb S S Sb S S Sb Sb S S Sb S S Sb S S Sb Sb S S Sb S S Sb S S Sb Sb S S Sb S S Sb S S Sb Sb S S Sb S O O O O O Sr Ta Ta O O Ta Ta Sr O O O O O O O O O O Sr Ta Ta O O Ta Ta Sr O O O O O O O O O O Sr Ta Ta O O Ta Ta Sr O O O O O O O O O O Sr Ta Ta O O Ta Ta Sr O O O O O O O O O O Sr Ta Ta O O Ta Ta Sr O O O O O O O O O O Sr Ta Ta O O Ta Ta Sr O O O O O O O O O O Sr Ta Ta O O Ta Ta Sr O O O O O", "substrate_atoms": 80, "positions_from_the_learned_potential_A": [[0.95, 2.08, 6.98], [2.87, 0.43, 7.67], [2.87, 4.95, 7.72], [0.96, 9.77, 8.79], [0.95, 3.83, 8.9], [2.87, 7.6, 9.65], [2.87, 1.31, 9.94], [0.95, 6.25, 10.69], [0.95, 10.8, 11.03], [2.87, 9.02, 11.7], [0.96, 3.47, 12.71], [2.88, 5.22, 13.36], [2.88, 0.68, 13.63], [0.96, 6.98, 14.48], [0.96, 1.95, 14.72], [2.88, 9.27, 15.38], [2.88, 4.24, 15.62], [0.96, 10.54, 16.47], [0.96, 6.0, 16.74], [2.88, 7.75, 17.4], [0.96, 2.14, 18.43], [2.88, 0.39, 19.08], [2.88, 4.93, 19.35], [0.96, 9.85, 20.2], [0.96, 3.66, 20.45], [2.88, 7.56, 21.1], [2.88, 1.37, 21.35], [0.96, 6.29, 22.19], [0.96, 10.83, 22.47], [2.88, 9.08, 23.12], [0.97, 3.33, 24.1], [2.87, 5.22, 24.75], [2.87, 0.58, 25.21], [0.97, 6.81, 25.88], [0.97, 2.09, 26.21], [2.9, 9.68, 26.7], [2.9, 4.06, 26.95], [0.96, 10.56, 28.1], [0.96, 5.98, 28.34], [2.94, 7.58, 28.71], [4.79, 2.08, 6.98], [6.71, 0.43, 7.67], [6.71, 4.95, 7.72], [4.79, 9.77, 8.79], [4.79, 3.83, 8.9], [6.71, 7.6, 9.65], [6.71, 1.31, 9.94], [4.79, 6.25, 10.69], [4.79, 10.8, 11.03], [6.71, 9.02, 11.7], [4.8, 3.47, 12.71], [6.72, 5.22, 13.36], [6.72, 0.68, 13.63], [4.8, 6.98, 14.48], [4.8, 1.95, 14.72], [6.72, 9.27, 15.38], [6.72, 4.24, 15.62], [4.8, 10.54, 16.47], [4.8, 6.0, 16.74], [6.72, 7.75, 17.4], [4.8, 2.14, 18.43], [6.72, 0.39, 19.08], [6.72, 4.93, 19.35], [4.8, 9.85, 20.2], [4.8, 3.66, 20.45], [6.72, 7.56, 21.1], [6.72, 1.37, 21.35], [4.8, 6.29, 22.19], [4.8, 10.83, 22.47], [6.72, 9.08, 23.12], [4.8, 3.34, 24.08], [6.75, 5.24, 24.76], [6.75, 0.58, 25.21], [4.81, 6.83, 25.83], [4.8, 2.18, 26.23], [6.71, 9.67, 26.71], [6.71, 4.06, 26.94], [4.8, 10.55, 28.11], [4.8, 5.84, 28.13], [6.66, 7.58, 28.71], [2.77, 5.14, 49.02], [6.84, 5.14, 49.02], [4.81, 3.16, 48.65], [6.97, 8.27, 48.64], [2.64, 8.27, 48.64], [4.81, 11.2, 47.84], [2.95, 3.52, 48.02], [6.66, 3.52, 48.02], [4.81, 6.52, 47.72], [0.97, 3.25, 48.04], [2.87, 6.69, 47.81], [6.75, 6.69, 47.81], [0.97, 9.79, 47.64], [6.51, 1.63, 47.23], [3.1, 1.63, 47.23], [0.97, 6.38, 47.23], [3.15, 4.46, 46.5], [6.46, 4.46, 46.5], [3.13, 10.26, 46.4], [6.48, 10.26, 46.4], [0.97, 0.7, 45.88], [6.48, 7.37, 45.89], [3.13, 7.37, 45.89], [0.97, 4.57, 45.31], [2.82, 0.96, 45.37], [6.79, 0.95, 45.37], [0.97, 9.02, 45.25], [4.81, 0.94, 45.15], [2.93, 8.99, 44.93], [6.69, 8.99, 44.93], [4.8, 5.57, 44.98], [7.1, 2.53, 44.35], [2.51, 2.53, 44.35], [4.81, 9.12, 44.37], [2.67, 10.85, 43.92], [6.94, 10.85, 43.92], [2.63, 5.23, 43.59], [6.98, 5.23, 43.59], [4.8, 3.54, 43.13], [7.09, 8.16, 43.14], [2.52, 8.16, 43.14], [4.8, 11.07, 42.57], [2.92, 3.38, 42.57], [6.69, 3.38, 42.57], [4.8, 6.56, 42.53], [0.97, 3.37, 42.21], [2.85, 6.55, 42.17], [6.76, 6.55, 42.17], [0.97, 10.08, 42.16], [6.36, 1.78, 41.58], [3.25, 1.78, 41.59], [0.97, 6.4, 41.6], [3.14, 4.7, 41.14], [6.47, 4.7, 41.14], [3.14, 10.31, 40.82], [6.47, 10.31, 40.82], [0.97, 0.78, 40.36], [6.36, 7.38, 40.38], [3.25, 7.39, 40.38], [0.97, 4.47, 39.8], [2.85, 0.94, 39.79], [6.76, 0.94, 39.79], [0.97, 8.99, 39.75], [4.81, 0.95, 39.44], [2.93, 9.0, 39.4], [6.69, 8.99, 39.4], [4.8, 5.46, 39.39], [7.09, 2.55, 38.82], [2.51, 2.55, 38.82], [4.81, 9.15, 38.83], [2.63, 10.84, 38.37], [6.98, 10.84, 38.37], [2.63, 5.23, 38.05], [6.98, 5.23, 38.05], [4.8, 3.54, 37.59], [7.09, 8.16, 37.6], [2.52, 8.16, 37.6], [4.8, 11.07, 37.03], [2.92, 3.38, 37.02], [6.69, 3.38, 37.02], [4.8, 6.56, 36.98], [0.97, 3.37, 36.67], [2.85, 6.55, 36.63], [6.76, 6.55, 36.63], [0.97, 10.08, 36.62], [6.36, 1.78, 36.04], [3.25, 1.78, 36.04], [0.97, 6.4, 36.06], [3.14, 4.7, 35.6], [6.47, 4.7, 35.6], [3.12, 10.33, 35.27], [6.49, 10.33, 35.27], [0.96, 0.81, 34.8], [6.35, 7.41, 34.85], [3.26, 7.41, 34.85], [0.97, 4.38, 34.23], [2.84, 0.95, 34.24], [6.75, 0.95, 34.24], [0.97, 9.01, 34.15], [4.8, 0.93, 33.9], [2.95, 9.0, 33.85], [6.67, 9.0, 33.85], [4.8, 5.36, 33.9], [7.0, 2.56, 33.28], [2.61, 2.56, 33.28], [4.81, 9.2, 33.3], [2.64, 10.88, 32.79], [6.96, 10.88, 32.79], [2.64, 5.4, 32.7], [6.97, 5.4, 32.7], [4.8, 3.56, 31.99], [7.04, 8.27, 32.02], [2.57, 8.27, 32.02], [4.8, 0.12, 31.45], [2.91, 3.27, 31.39], [6.7, 3.27, 31.39], [4.81, 6.68, 31.37], [0.97, 3.43, 31.38], [2.86, 6.48, 31.24], [6.75, 6.48, 31.24], [0.97, 10.03, 31.22], [6.45, 1.72, 30.52], [3.16, 1.72, 30.52], [0.96, 6.55, 30.63], [3.07, 4.82, 30.16], [6.54, 4.82, 30.16]], "relaxed_positions_A": [[0.95, 2.08, 6.98], [2.87, 0.43, 7.67], [2.87, 4.95, 7.72], [0.96, 9.77, 8.79], [0.95, 3.83, 8.9], [2.87, 7.6, 9.65], [2.87, 1.31, 9.94], [0.95, 6.25, 10.69], [0.95, 10.8, 11.03], [2.87, 9.02, 11.7], [0.96, 3.47, 12.71], [2.88, 5.22, 13.36], [2.88, 0.68, 13.63], [0.96, 6.98, 14.48], [0.96, 1.95, 14.72], [2.88, 9.27, 15.38], [2.88, 4.24, 15.62], [0.96, 10.54, 16.47], [0.96, 6.0, 16.74], [2.88, 7.75, 17.4], [0.96, 2.14, 18.43], [2.88, 0.39, 19.08], [2.88, 4.93, 19.35], [0.96, 9.85, 20.2], [0.96, 3.66, 20.45], [2.88, 7.56, 21.1], [2.88, 1.37, 21.35], [0.96, 6.29, 22.19], [0.96, 10.83, 22.47], [2.88, 9.08, 23.12], [0.97, 3.32, 24.11], [2.87, 5.22, 24.74], [2.86, 0.55, 25.22], [0.96, 6.8, 25.88], [0.96, 2.02, 26.2], [2.9, 9.6, 26.77], [2.91, 4.07, 26.94], [0.96, 10.55, 28.11], [0.96, 5.98, 28.38], [2.94, 7.6, 28.73], [4.79, 2.08, 6.98], [6.71, 0.43, 7.67], [6.71, 4.95, 7.72], [4.79, 9.77, 8.79], [4.79, 3.83, 8.9], [6.71, 7.6, 9.65], [6.71, 1.31, 9.94], [4.79, 6.25, 10.69], [4.79, 10.8, 11.03], [6.71, 9.02, 11.7], [4.8, 3.47, 12.71], [6.72, 5.22, 13.36], [6.72, 0.68, 13.63], [4.8, 6.98, 14.48], [4.8, 1.95, 14.72], [6.72, 9.27, 15.38], [6.72, 4.24, 15.62], [4.8, 10.54, 16.47], [4.8, 6.0, 16.74], [6.72, 7.75, 17.4], [4.8, 2.14, 18.43], [6.72, 0.39, 19.08], [6.72, 4.93, 19.35], [4.8, 9.85, 20.2], [4.8, 3.66, 20.45], [6.72, 7.56, 21.1], [6.72, 1.37, 21.35], [4.8, 6.29, 22.19], [4.8, 10.83, 22.47], [6.72, 9.08, 23.12], [4.8, 3.33, 24.08], [6.76, 5.24, 24.75], [6.75, 0.55, 25.22], [4.81, 6.83, 25.82], [4.8, 2.16, 26.22], [6.7, 9.6, 26.77], [6.69, 4.06, 26.93], [4.8, 10.55, 28.14], [4.8, 5.81, 28.1], [6.67, 7.6, 28.73], [2.77, 5.17, 49.04], [6.84, 5.17, 49.04], [4.8, 3.19, 48.67], [6.97, 8.29, 48.65], [2.64, 8.29, 48.66], [4.81, 11.22, 47.86], [2.95, 3.54, 48.04], [6.66, 3.54, 48.04], [4.8, 6.55, 47.74], [0.97, 3.27, 48.05], [2.86, 6.71, 47.83], [6.75, 6.71, 47.83], [0.97, 9.81, 47.66], [6.51, 1.66, 47.25], [3.1, 1.66, 47.25], [0.97, 6.4, 47.25], [3.15, 4.49, 46.52], [6.46, 4.49, 46.51], [3.13, 10.29, 46.42], [6.48, 10.29, 46.41], [0.97, 0.73, 45.9], [6.48, 7.4, 45.91], [3.13, 7.4, 45.91], [0.97, 4.59, 45.33], [2.82, 0.98, 45.39], [6.79, 0.98, 45.39], [0.97, 9.05, 45.27], [4.8, 0.96, 45.17], [2.93, 9.02, 44.95], [6.69, 9.01, 44.95], [4.8, 5.59, 45.0], [7.1, 2.56, 44.37], [2.51, 2.56, 44.37], [4.8, 9.14, 44.39], [2.67, 10.88, 43.94], [6.94, 10.88, 43.94], [2.63, 5.26, 43.61], [6.98, 5.26, 43.61], [4.8, 3.56, 43.15], [7.09, 8.19, 43.16], [2.52, 8.19, 43.16], [4.8, 11.1, 42.59], [2.92, 3.41, 42.58], [6.69, 3.41, 42.58], [4.8, 6.58, 42.54], [0.96, 3.4, 42.23], [2.84, 6.58, 42.19], [6.76, 6.58, 42.19], [0.97, 10.11, 42.18], [6.36, 1.8, 41.6], [3.25, 1.8, 41.6], [0.97, 6.42, 41.62], [3.14, 4.73, 41.16], [6.47, 4.73, 41.16], [3.14, 10.34, 40.84], [6.47, 10.34, 40.84], [0.97, 0.81, 40.38], [6.36, 7.41, 40.4], [3.25, 7.41, 40.4], [0.96, 4.5, 39.82], [2.85, 0.97, 39.81], [6.76, 0.97, 39.81], [0.97, 9.01, 39.77], [4.8, 0.98, 39.46], [2.92, 9.02, 39.42], [6.69, 9.02, 39.42], [4.8, 5.49, 39.41], [7.09, 2.58, 38.84], [2.51, 2.58, 38.84], [4.8, 9.17, 38.85], [2.63, 10.87, 38.39], [6.98, 10.87, 38.39], [2.63, 5.26, 38.07], [6.98, 5.26, 38.07], [4.8, 3.56, 37.61], [7.09, 8.19, 37.62], [2.52, 8.19, 37.62], [4.8, 11.1, 37.05], [2.92, 3.41, 37.04], [6.69, 3.41, 37.04], [4.8, 6.58, 37.0], [0.96, 3.4, 36.69], [2.84, 6.58, 36.65], [6.76, 6.58, 36.65], [0.97, 10.11, 36.64], [6.36, 1.8, 36.06], [3.25, 1.8, 36.06], [0.97, 6.42, 36.08], [3.14, 4.73, 35.62], [6.47, 4.73, 35.62], [3.13, 10.36, 35.28], [6.48, 10.36, 35.28], [0.97, 0.85, 34.81], [6.35, 7.44, 34.86], [3.26, 7.44, 34.86], [0.96, 4.42, 34.27], [2.85, 0.99, 34.26], [6.76, 0.98, 34.26], [0.97, 9.02, 34.19], [4.8, 0.98, 33.9], [2.94, 9.03, 33.87], [6.67, 9.02, 33.87], [4.8, 5.36, 33.93], [7.01, 2.6, 33.3], [2.6, 2.6, 33.3], [4.8, 9.21, 33.3], [2.64, 10.9, 32.81], [6.97, 10.9, 32.81], [2.64, 5.42, 32.72], [6.97, 5.42, 32.72], [4.8, 3.6, 32.01], [7.06, 8.28, 32.05], [2.55, 8.28, 32.05], [4.8, 0.1, 31.48], [2.91, 3.3, 31.41], [6.69, 3.3, 31.41], [4.8, 6.72, 31.4], [0.97, 3.46, 31.37], [2.86, 6.5, 31.27], [6.75, 6.5, 31.27], [0.97, 10.06, 31.23], [6.44, 1.74, 30.56], [3.17, 1.74, 30.56], [0.96, 6.56, 30.63], [3.07, 4.85, 30.18], [6.54, 4.85, 30.18]], "largest_force_eV_per_A": 0.031}, "run_times": ["structure search with the learned potential PET-MAD and D3 (206 atoms): 560 s on 16 vCPUs (AMD EPYC).", "r²SCAN+rVV10 potentials and edges of a bulk crystal in our DFT code, 2 runs (20 to 36 atoms): 6 to 10 s each on 16 vCPUs (AMD EPYC).", "HSE06 band edges of a bulk crystal in our DFT code (20 atoms): 18 s on 16 vCPUs (AMD EPYC).", "HSE06 band edges of a bulk crystal in our DFT code (36 atoms): 20 s on 60 vCPUs (AMD EPYC).", "r²SCAN+rVV10 relaxation of a slab in our DFT code, 3 runs (80 to 206 atoms): 72 to 814 s each on 16 vCPUs (Intel Xeon).", "r²SCAN+rVV10 single point of a slab in our DFT code, 3 runs (80 to 206 atoms): 50 to 446 s each on 16 vCPUs (Intel Xeon)."]}